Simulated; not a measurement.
{"property": "nucleation of a metal on a surface: a small cluster, flat against heaped", "metal": "Nb", "atoms": 5, "substrate": "Al(111)", "series": ["Nb clusters on Al(111), by the number of atoms", "Clusters of 5 atoms on Al(111), by the metal", "Clusters of 5 Nb atoms, by the substrate"], "slab": "The slab was cut from the bulk crystal, and its lowest 32 atoms are held. Its cell has 64 atoms.", "method": "Plane-wave PAW DFT in our DFT code, with a dipole correction, a 3×3 k-mesh and 0.15 eV of Gaussian smearing, from which the energies are extrapolated to none. r²SCAN+rVV10 (cutoff 450 eV) chose the structures. RPBE (420 eV) and PBEsol (420 eV) relaxed those again wherever they give a value, with no wider search. Each of these has its own lattice constant. In our DFT code each final energy had a search for lower electronic states with collinear spins, which doesn't try every magnetic order. There is no spin–orbit, zero-point or thermal term, and no vibrations were calculated. The free atom is in each method's lowest state, which needn't be the real atom's.", "search": "The learned potentials PET-MAD-S v1.6.0 and PET-OMat-S v1.0.0 (with D3) relaxed 200 random, grown and altered starts, and any that split or came within 4.3 Å of its periodic image was dropped. r²SCAN+rVV10 at 450 eV on a 2×2 k-mesh shifted off Γ began to relax 15 of their low structures, and went on with 6, of which 5 had the full settings. A potential also chose some of the relaxations' steps, but every structure here ends on DFT's own forces (at most 0.06 eV/Å, or 0.08 in the other relaxed methods).", "definitions": "A cluster is heaped if an atom sits on top of others, or stands over 1.2 Å above one and clearly further from the slab, so an upright one counts. Any other is called flat, and can be tilted, puckered or even three-dimensional. Either may be a saddle. One under which a bond of the slab has parted counts apart, as reacted. Reactions, alloying and defects weren't searched for. But for their difference, the energies are of the lower of flat and heaped, and a positive binding is a gain.", "known_errors": "This method missed our own marks against measurements. In r²SCAN+rVV10, dimers' binding on metals had a median error of 47% (0.09 eV; always guessing the measured median gives 34%), too strong in 6 of 14, with the right sign in 10 of 11 changes over 0.1 eV. Lone atoms' binding, nearly all on metals, had a median error of 26% (0.53 eV; always guessing the measured median gives 15%), too strong in 21 of 26, with the right sign in 48 of 62 changes over 0.1 eV. Whether the flat cluster of six is the lower gave the observed wetting in 50 of 59 pairs, and wrongly said 'wets' in 9 and 'does not wet' in 0, while guessing that metals alone are wetted gets 50. No nitride, silica or passivated face was among these. A search of twice the effort from another seed, on 25 random pairs of this sort, ended over 0.1 eV lower for 8 of 129 structures and as much higher for 1 (by at most 1.2 eV, or 11% of that one's binding against free atoms). It found 6 forms that the first hadn't, and missed 3. With a denser mesh (and a metal one layer thicker) or a wider sheet, the binding per atom of 12 clusters of four against free atoms moved by at most 0.09 eV (2%). Heaped less flat moved by at most 0.11 eV (10% of its mean size), but for one case whose new search missed the lowest heap, by 2.0 eV.", "doubts": ["Some of these results are doubtful; see the notes after them."], "energies_eV": {"heaped less flat, for the whole cluster (positive if flat is lower)": {"r²SCAN+rVV10": 0.33, "RPBE": 0.19, "PBEsol": 0.27}, "binding per atom, against lone adatoms": {"r²SCAN+rVV10": 1.54, "RPBE": 1.46, "PBEsol": 1.65}, "binding of the last atom, against a lone adatom": {"r²SCAN+rVV10": 1.86, "RPBE": 1.69, "PBEsol": 1.93}, "energy per atom over the bulk metal": {"r²SCAN+rVV10": 1.57, "RPBE": 1.33, "PBEsol": 1.53}, "binding per atom, against free atoms": {"r²SCAN+rVV10": 5.19, "RPBE": 5.05, "PBEsol": 6.17}, "binding against two clusters, of 3 and 2 atoms": {"r²SCAN+rVV10": 1.37, "PBEsol": 1.24}}, "agreement_on_the_sign": {"heaped less flat, for the whole cluster (positive if flat is lower)": "all 3 methods agree", "binding per atom, against lone adatoms": "all 3 methods agree"}, "reacted_over_the_lowest_intact_in_r²SCAN+rVV10_eV": -2.22, "structures_in_r²SCAN+rVV10": {"surface_cell_ang": [[11.28, 0.0], [5.64, 9.77]], "flat": {"shape": "planar", "raised_atoms": 0, "distances_between_neighbours_ang": [2.41, 2.48, 2.53, 2.67, 2.78, 2.79, 2.92], "each_atom's_nearest_in_the_slab_ang": ["Al 2.68, Al 2.88, Al 2.91", "Al 2.62, Al 2.70, Al 2.96", "Al 2.61, Al 2.66, Al 2.80, Al 3.00", "Al 2.67, Al 2.74, Al 2.95", "Al 2.67, Al 2.70, Al 2.86, Al 2.95"], "heights_over_the_clean_slab's_highest_atom_but_H_ang": [2.13, 2.07, 1.98, 2.16, 2.04], "largest_move_of_a_slab_atom_but_H_ang": 0.63, "atoms'_Hirshfeld_moments_muB": [0.1, 0.0, 0.4, 0.5, 0.4], "moment_of_the_cell_muB": 1.3, "work_function_eV": 3.69, "binding_within_the_cluster_lifted_off_and_frozen_eV": 13.64, "binding_of_that_frozen_cluster_to_the_slab_eV": 12.31, "distance_to_its_periodic_image_ang": 6.4, "atoms_from_its_middle_ang": ["Nb -0.08 1.80 0.05", "Nb 1.97 0.09 -0.01", "Nb -2.44 1.32 -0.10", "Nb -0.78 -0.90 0.09", "Nb 1.33 -2.30 -0.04"], "nearest_slab_atoms_ang": ["Al -1.11 1.19 -2.34", "Al 1.65 1.46 -2.22", "Al -4.12 1.29 -2.16", "Al 0.46 -1.07 -2.27", "Al 1.77 -3.78 -2.22", "Al 3.17 -1.31 -1.98", "Al -2.64 -1.06 -1.91", "Al -2.47 3.59 -1.73", "Al 0.32 3.80 -2.01", "Al -1.00 -3.39 -1.50", "Al 4.39 1.22 -1.94"]}, "heaped": {"shape": "three-dimensional", "raised_atoms": 1, "distances_between_neighbours_ang": [2.43, 2.43, 2.77, 2.77, 2.77, 2.77, 2.81, 2.81, 3.16], "each_atom's_nearest_in_the_slab_ang": ["Al 4.14", "Al 2.56, Al 2.94, Al 2.94", "Al 2.57, Al 2.82, Al 2.85, Al 2.86", "Al 2.54, Al 2.89, Al 2.89", "Al 2.57, Al 2.82, Al 2.85, Al 2.86"], "heights_over_the_clean_slab's_highest_atom_but_H_ang": [3.75, 1.91, 2.18, 1.88, 2.18], "largest_move_of_a_slab_atom_but_H_ang": 0.71, "atoms'_Hirshfeld_moments_muB": [0.0, 0.0, 0.0, 0.0, 0.0], "moment_of_the_cell_muB": 0.0, "work_function_eV": 3.63, "binding_within_the_cluster_lifted_off_and_frozen_eV": 14.98, "binding_of_that_frozen_cluster_to_the_slab_eV": 10.64, "distance_to_its_periodic_image_ang": 6.7, "atoms_from_its_middle_ang": ["Nb 0.00 0.03 1.37", "Nb 0.00 -1.57 -0.47", "Nb 2.28 -0.02 -0.20", "Nb 0.00 1.59 -0.50", "Nb -2.28 -0.02 -0.20"], "nearest_slab_atoms_ang": ["Al 0.00 2.66 -2.81", "Al 0.00 -2.69 -2.77", "Al -1.29 0.03 -2.57", "Al 1.29 0.03 -2.57", "Al -4.20 0.03 -2.27", "Al 4.20 0.03 -2.27", "Al -2.68 -2.37 -1.76", "Al 2.69 -2.37 -1.76", "Al -2.67 2.38 -1.70", "Al 2.67 2.38 -1.70"]}, "reacted": {"shape": "three-dimensional", "distances_between_neighbours_ang": [2.4, 2.63, 2.67, 2.72, 2.79, 2.9, 2.94], "each_atom's_nearest_in_the_slab_ang": ["Al 2.75, Al 2.76, Al 2.76, Al 2.79, Al 2.79, Al 2.80", "Al 2.69, Al 2.74, Al 2.84", "Al 2.61, Al 2.72, Al 2.76, Al 2.77, Al 2.79", "Al 2.69, Al 2.75, Al 2.77, Al 2.80, Al 2.86", "Al 2.66, Al 3.03"], "heights_over_the_clean_slab's_highest_atom_but_H_ang": [-0.09, 2.07, 1.93, 2.15, 2.16], "slab_bonds_parted": {"Al–Al": 26}, "largest_move_of_a_slab_atom_but_H_ang": 2.79, "atoms'_Hirshfeld_moments_muB": [0.0, 0.0, 0.0, 0.0, 0.0], "moment_of_the_cell_muB": 0.0, "work_function_eV": 3.93, "distance_to_its_periodic_image_ang": 7.1, "atoms_from_its_middle_ang": ["Nb 0.16 2.09 -1.73", "Nb -1.33 1.15 0.43", "Nb 1.40 -2.14 0.28", "Nb -1.19 -1.56 0.51", "Nb 0.96 0.45 0.52"], "nearest_slab_atoms_ang": ["Al -0.02 -2.73 -1.82", "Al 1.52 -0.46 -1.92", "Al -1.23 -0.28 -1.86", "Al 3.11 -2.84 -1.71", "Al -2.84 2.16 -1.63", "Al -0.46 -4.21 0.43", "Al 1.57 4.47 -1.63", "Al 3.70 -0.67 -0.16", "Al 1.56 1.32 -3.99", "Al -3.55 -0.42 -0.40", "Al -1.28 1.36 -4.00", "Al 0.14 3.77 -3.97", "Al -2.72 -2.98 -1.35", "Al -1.27 4.50 -1.57", "Al 2.98 1.90 -1.51", "Al 1.54 -5.05 -1.33"]}}, "lone_adatom": {"binding_against_the_free_atom_eV": {"r²SCAN+rVV10": 3.65, "RPBE": 3.6, "PBEsol": 4.52}, "in_r²SCAN+rVV10": {"each_atom's_nearest_in_the_slab_ang": ["Al 2.56, Al 2.57, Al 2.76, Al 2.90"], "heights_over_the_clean_slab's_highest_atom_but_H_ang": [1.86], "largest_move_of_a_slab_atom_but_H_ang": 0.32, "atoms'_Hirshfeld_moments_muB": [2.3], "moment_of_the_cell_muB": 2.4, "work_function_eV": 3.62}}, "free_atom's_unpaired_electrons": {"r²SCAN+rVV10": 5.0, "RPBE": 5.0, "PBEsol": 5.0, "r²SCAN+rVV10 in VASP": 5.0}, "bulk_metal_cohesive_energy_eV": {"r²SCAN+rVV10": 6.76, "RPBE": 6.39, "PBEsol": 7.7}, "clean_slab_in_r²SCAN+rVV10": {"work_function_eV": 4.14}, "other_runs": "Those of the lone adatom, the clean slab and the other references are in this pair's record of two atoms, and each smaller cluster's in its own.", "notes_on_the_results": {"doubts": ["With 4 and 5 Nb a reacted structure lies lower in r²SCAN+rVV10, so the intact ones that the energies use are only metastable.", "The program questioned the state or energy of the free atom in PBEsol (fractionally_occupied_shell)."]}, "run_times": ["search for a cluster's structures on the learned potential PET-MAD-S v1.6.0 (69 atoms): 482 s on 8 vCPUs (AMD EPYC).", "search for a cluster's structures on the learned potential PET-OMat-S v1.0.0 (69 atoms): 384 s on 8 vCPUs (AMD EPYC).", "r²SCAN+rVV10 points of a first look at a cluster (first steps chosen on PET-MAD-S v1.6.0, corrected to them), in our DFT code, 7 runs (69 atoms): 19 to 25 s each on one H100.", "r²SCAN+rVV10 points of a first look at a cluster (first steps chosen on PET-OMat-S v1.0.0, corrected to them), in our DFT code, 8 runs (69 atoms): 15 to 18 s each on one H100.", "r²SCAN+rVV10 points that relax a cluster (first steps chosen on PET-MAD-S v1.6.0, corrected to them), in our DFT code, 3 runs (69 atoms): 17 to 30 s each on one H100.", "r²SCAN+rVV10 points that relax a cluster (first steps chosen on PET-OMat-S v1.0.0, corrected to them), in our DFT code (69 atoms): 16 s on one H100.", "r²SCAN+rVV10 points that relax a cluster, with the search for lower states (first steps chosen on PET-MAD-S v1.6.0, corrected to them), in our DFT code, 3 runs (69 atoms): 44 to 109 s each on one H100.", "r²SCAN+rVV10 points that relax a cluster, with the search for lower states (first steps chosen on PET-OMat-S v1.0.0, corrected to them), in our DFT code, 2 runs (69 atoms): 31 to 76 s each on one H100.", "RPBE points that relax a cluster, with the search for lower states (first steps chosen on PET-MAD-S v1.6.0, corrected to them), in our DFT code, 2 runs (69 atoms): 25 to 30 s each on one H100.", "PBEsol points that relax a cluster, with the search for lower states (first steps chosen on PET-MAD-S v1.6.0, corrected to them), in our DFT code, 2 runs (69 atoms): 24 to 31 s each on one H100.", "r²SCAN+rVV10 single points of a cluster lifted off its slab, with the search for lower states, in our DFT code, 2 runs (5 atoms): 20 to 30 s each on one H100."]}